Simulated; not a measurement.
{"formula": "GdSiO", "space_group": "R-3m", "property": "band gap", "method": {"name": "HSE06, without phonons or spin–orbit coupling", "program": "dft", "known_error": "In our tests on 150 semiconductors to which it gave 1 to 4 eV, HSE06 missed the measured gap by 0.3 eV on average, and was up to about 1 eV too narrow in ionic ones."}, "notes": ["Whether the gap is direct is judged in the zone of the magnetic cell, which is twice as large as the crystal's primitive cell and folds its bands.", "HSE06 with spin–orbit coupling isn't set up here for magnets.", "The remaining notes are on the crystal's structure and ground state.", "r²SCAN can choose the wrong magnetic order, or give one to a crystal that really has none."], "structure": {"cell": {"a": 3.823, "c": 25.344}, "sites": [["Gd", "6c", 0, 0, 0.2244], ["Si", "6c", 0, 0, 0.3523], ["O", "6c", 0, 0, 0.1316]], "relaxed_in": "r²SCAN", "starting_structure": "a guess, made by putting other elements into another crystal's structure, and relaxing or resizing it with learned potentials"}, "values": {"band_gap_eV": 1.09, "gap_type": "indirect", "least_direct_gap_eV": 1.36, "band_gap_with_spin_orbit_eV": null}, "ground_state": {"method": "r²SCAN", "program": "dft", "energy_above_hull_meV_per_atom": 0, "band_gap_eV": 0.74, "magnetic_order": "antiferromagnetic"}, "run_times": {"this_property": ["HSE06 single point with band energies (12 atoms, 36 k-points, bands at 3 k-points, spin-polarised): 32 s on 16 vCPUs (AMD EPYC).", "PBEsol+U single point (12 atoms, 12 k-points, spin-polarised): 6 s on 4 vCPUs (AMD EPYC).", "HSE06 single point (12 atoms, 36 k-points, spin-polarised): 72 s on 16 vCPUs (AMD EPYC).", "Together these used 28 vCPU-minutes."]}}